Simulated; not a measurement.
{"material": "Pnma Cr₃C₂(101) on Pnma LaAsTe(101)", "family": "metals on semiconductors and insulators", "design": {"substrate": "LaAsTe", "film": "Cr3C2", "fit": 1}, "method": "One abrupt interface between two stoichiometric slabs in vacuum, at 0 K, with the film strained to the substrate. Indices are on the axes of each space group's standard setting. Each crystal was relaxed beforehand in r²SCAN+rVV10 in VASP. The learned potential PET-MAD ranked its faces and endings, and with D3 chose the arrangement, and but for magnetic metals and some other magnets set the film's thinning and inner displacements and each slab's far face, which DFT holds as they are. r²SCAN+rVV10 in our DFT code (PAW, 480 eV, dipole correction) relaxed up to 6 Å on each side of the interface, and the same atoms of each slab alone, for up to three pairs of endings. The values are those of the pair with the highest work of separation less the cost of its two cuts, which is the potential's less what the bare slabs gain in DFT. Band edges are those of the unstrained bulk crystals in HSE06, plus any spin–orbit shift from r²SCAN in VASP, lined up by the atoms' potentials in each slab's middle, and followed to the interface along any field there.", "check_against_measurements": {"summary": "The barriers were compared with published measurements on 249 pairs, whatever face was measured and with a pair's two barriers related by its measured gap, and were 0.45 eV off for electrons and 0.53 for holes (root mean square), with the largest misses on wide gaps. Their differences between two substrates under one metal beat predicting none, though for electrons only narrowly without the gaps of over 5 eV, but those between two metals on one substrate didn't: they were 0.44 eV off against 0.38, though 70% of those measured at 0.2 eV or more had the right sign. The works were compared with those of 62 pairs, mostly from liquid drops on ceramics or glass and then raised by 28% (the median by which the solid metals' calculated surface energies exceed their liquids' measured surface tensions), and were 0.76 J/m² too high on average, most of all on nitrides, SiC and diamond, and their differences were worse than predicting none (1.04 against 0.54 J/m²). The dipole is unchecked. Where two metals' barriers were calculated to differ by 0.65 eV or more, the measured difference was typically a third of that, so a ranking of metals is the calculation's, and may not hold in real contacts. The 25 electron barriers that were calculated at 0.6 eV or less, with 1.5 eV or more for holes, were 0.5 eV too low on average. About a fifth of the library was added after this comparison: most of its magnets, ordered alloys and semimetals, every crystal of over 24 atoms, and those with Pr, Nd or a noble gas. Eleven electron barriers with those metals, seven of them Cr's, were then 0.77 eV off, or 0.43 without Cr on BN, which was 2.2 eV too low. Three more were stopped unfinished.", "properties": {"electron barrier": {"bar": "missed, with an error in a change of substrate of 0.63 eV, against a bar of 0.40 and 1.31 for predicting no change", "least_change_taken_as_resolved": "0.65 eV"}, "hole barrier": {"bar": "missed, with an error in a change of substrate of 0.80 eV, against a bar of 0.40 and 1.71 for predicting no change", "least_change_taken_as_resolved": "0.8 eV"}}, "failed": {"a barrier's change between two metals on one substrate": "an error of 0.44 eV, against a bar of 0.40 and 0.38 for predicting no change", "work of separation": "an error in a change of 1.04 J/m², against a bar of 0.45 and 0.54 for predicting no change"}}, "known_limit": "Against measurements of liquid metals on crystals with a gap, this method's works of separation did worse than predicting no change. They are those of ideal, clean faces, and can be many times the measured ones, above all on diamond, SiC and nitrides.", "warnings": ["Spin–orbit coupling may close or invert LaAsTe's gap, which these edges don't allow for, so they may be out by a few tenths of an eV.", "Cr₃C₂ is taken to have no magnetic order, and so has no spin here, whether or not r²SCAN would give it a moment.", "Nothing tests how far the two crystals would react in time, or whether this interface could be grown. Other faces, endings or oxygen contents can give very different values."], "caution": "Some of these results are doubtful; see the notes after them.", "substrate": {"formula": "LaAsTe", "space_group": "Pnma", "lattice_lengths_A": [7.898, 4.183, 10.36], "face": "(101)", "cells_in_the_ending": 1, "outer_planes_before_relaxing": "LaTe, Te at 1.2 Å, LaAs at 2.0 Å, As at 2.5 Å", "on_the_relaxed_bare_face": "each element's outermost atom lies at a depth of 0.0 Å for Te, 0.4 Å for La and 2.1 Å for As", "hse06_gap_eV": 0.46, "r2scan_rvv10_gap_without_spin_orbit_coupling_eV": 0.27, "spin_orbit_coupling_included": true, "bare_ionisation_energy_eV": 4.2, "bare_electron_affinity_eV": 3.75}, "film": {"formula": "Cr3C2", "space_group": "Pnma", "lattice_lengths_A": [5.432, 2.79, 11.383], "face": "(101)", "cells_in_the_ending": 1, "outer_planes_before_relaxing": "CrC, C₂ at 0.5 Å, Cr₃ at 1.0 Å, Cr₃ at 2.0 Å", "on_the_relaxed_bare_face": "each element's outermost atom lies at a depth of 0.0 Å for Cr and 0.1 Å for C", "note": "The lattice lengths are the unstrained crystal's, and the bare levels the strained film's.", "bare_work_function_eV": 4.48}, "fit": "3 cells of Cr₃C₂(101) on 2 of LaAsTe(101), with [010] along [010], in 109.0 Å² and 276 atoms; the film is strained by +3.3% and +0.0% in the plane and −1.2% along its normal", "values": {"electron_barrier_eV": 0.13, "hole_barrier_eV": 0.32, "work_of_separation_J_per_m2": 2.05, "shortest_distance_across_A": 2.38, "interface_dipole_eV": 0.6}, "standard_errors": {"electron_barrier_eV": 0.2, "hole_barrier_eV": 0.2, "interface_dipole_eV": 0.2}, "definitions": {"electron_barrier_eV": "The substrate's conduction edge less the Fermi level.", "hole_barrier_eV": "The Fermi level less the substrate's valence edge.", "work_of_separation_J_per_m2": "The energy to part the interface into two relaxed slabs, with the film still strained.", "shortest_distance_across_A": "The shortest distance between an atom of the substrate and one of the film.", "interface_dipole_eV": "How far joining raises the film's levels against the substrate's, from where a common vacuum level puts them.", "standard_errors": "Rough allowances for tied endings, a field in a slab, charge in r²SCAN's bands or a semimetal's gap on the k-mesh. They aren't statistical, and leave out the method's own error."}, "search": ["the learned potential PET-MAD, with D3's dispersion, relaxed 48 placings of 3 pairs of endings, and has a work of separation of 2.05 J/m² for this one", "LaAsTe ends, before relaxing and in one cell of its face, in LaTe, Te at 1.2 Å, LaAs at 2.0 Å, As at 2.5 Å", "Cr₃C₂ ends, before relaxing and in one cell of its face, in CrC, C₂ at 0.5 Å, Cr₃ at 1.0 Å, Cr₃ at 2.0 Å"], "other_endings": ["in the same DFT with Cr₃C₂ ending in C, Cr₂ at 0.8 Å, CrC at 1.5 Å, C₂ at 2.0 Å, which ranks 0.16 J/m² behind: electron barrier 0.08 eV, hole barrier 0.38 eV, dipole +0.61 eV and work of separation 1.61 J/m², with a bare work function of 4.43 eV for Cr₃C₂ and C–La nearest across (its joined cell's furthest atom, of Te, moved 0.51 Å; less sure, for charge in r²SCAN's own bands)", "in the same DFT with Cr₃C₂ ending in CrC, Cr at 0.3 Å, Cr₂ at 0.8 Å, C at 1.0 Å, which ranks 0.17 J/m² behind: electron barrier 0.12 eV, hole barrier 0.33 eV, dipole +0.76 eV and work of separation 1.82 J/m², with a bare work function of 4.63 eV for Cr₃C₂ and Cr–As nearest across (its joined cell's furthest atom, of As, moved 1.56 Å; less sure, for charge in r²SCAN's own bands, a rearranged joined cell and the start of a reaction or of mixing)"], "bonding": "shortest distance across 2.38 Å (C–La, the film's atom first); contacts within 1.17 times their covalent radii and 0.7 Å of both atoms' shortest: C–La 5.5 per nm² at 2.38–2.89 Å, Cr–As 2.8 per nm² at 2.42–2.69 Å, Cr–Te 9.2 per nm² at 2.56–3.08 Å", "structure": {"cell_A": [[8.367, 0.0, 0.0], [0.0, 13.027, 0.0], [0.0, 0.0, 53.76]], "symbols": "Te La Te As La As As La As Te La Te Te La Te As La As As La As Te La Te Te La Te As La As As La As Te La Te Te La Te As La As As La As Te La Te Te La Te As La As As La As Te La Te Te La Te As La As As La As Te La Te Te La Te As La As As La As Te La Te Te La Te As La As As La As Te La Te C Cr Cr Cr Cr C C Cr C C Cr Cr Cr Cr Cr Cr C C Cr C C Cr Cr Cr Cr C C Cr C C Cr Cr Cr Cr Cr Cr C C Cr C C Cr Cr Cr Cr C C Cr C C Cr Cr Cr Cr Cr Cr C C Cr C C Cr Cr Cr Cr C C Cr C C Cr Cr Cr Cr Cr Cr C C Cr C C Cr Cr Cr Cr C C Cr C C Cr Cr Cr Cr Cr Cr C C Cr C C Cr Cr Cr Cr C C Cr C C Cr Cr Cr Cr Cr Cr C C Cr C C Cr Cr Cr Cr C C Cr C C Cr Cr Cr Cr Cr Cr C C Cr C C Cr Cr Cr Cr C C Cr C C Cr Cr Cr Cr Cr Cr C C Cr C C Cr Cr Cr Cr C C Cr C C Cr Cr Cr Cr Cr Cr C C Cr C", "substrate_atoms": 96, "positions_from_the_learned_potential_A": [[3.12, 1.3, 7.24], [1.03, 3.66, 7.77], [1.06, 6.74, 8.48], [3.13, 10.32, 9.3], [1.04, 12.83, 9.34], [3.12, 4.44, 9.87], [1.04, 2.94, 10.55], [3.14, 7.63, 10.78], [1.04, 10.19, 10.83], [3.14, 0.51, 11.71], [3.14, 3.69, 12.84], [1.05, 6.17, 12.9], [3.14, 9.54, 13.63], [1.05, 12.01, 13.69], [1.05, 2.14, 14.79], [3.14, 5.56, 15.61], [1.05, 8.07, 15.65], [3.14, 12.71, 16.1], [1.05, 11.23, 16.72], [3.14, 2.85, 17.17], [1.05, 5.35, 17.21], [3.14, 8.78, 18.02], [3.14, 11.93, 19.12], [1.05, 1.38, 19.18], [3.14, 4.75, 19.92], [1.05, 7.22, 19.97], [1.05, 10.38, 21.08], [3.14, 0.77, 21.89], [1.05, 3.28, 21.93], [3.14, 7.92, 22.38], [1.05, 6.44, 23.0], [3.14, 11.09, 23.45], [1.05, 0.56, 23.49], [3.14, 3.99, 24.3], [3.14, 7.14, 25.41], [1.05, 9.62, 25.46], [3.14, 12.99, 26.2], [1.05, 2.43, 26.25], [1.01, 5.68, 27.51], [3.37, 9.17, 28.36], [1.06, 11.37, 28.55], [3.12, 3.16, 28.53], [0.99, 1.62, 28.95], [3.11, 6.62, 29.89], [0.69, 8.61, 30.34], [3.01, 11.85, 31.18], [2.86, 1.91, 31.23], [1.01, 4.76, 31.47], [7.31, 1.3, 7.24], [5.21, 3.66, 7.77], [5.24, 6.74, 8.48], [7.31, 10.32, 9.3], [5.22, 12.83, 9.34], [7.3, 4.44, 9.87], [5.22, 2.94, 10.55], [7.33, 7.63, 10.78], [5.22, 10.19, 10.83], [7.32, 0.51, 11.71], [7.32, 3.69, 12.84], [5.23, 6.17, 12.9], [7.32, 9.54, 13.63], [5.23, 12.01, 13.69], [5.23, 2.14, 14.79], [7.32, 5.56, 15.61], [5.23, 8.07, 15.65], [7.32, 12.71, 16.1], [5.23, 11.23, 16.72], [7.32, 2.85, 17.17], [5.23, 5.35, 17.21], [7.32, 8.78, 18.02], [7.32, 11.93, 19.12], [5.23, 1.38, 19.18], [7.32, 4.75, 19.92], [5.23, 7.22, 19.97], [5.23, 10.38, 21.08], [7.32, 0.77, 21.89], [5.23, 3.28, 21.93], [7.32, 7.92, 22.38], [5.23, 6.44, 23.0], [7.32, 11.09, 23.45], [5.23, 0.56, 23.49], [7.32, 3.99, 24.3], [7.32, 7.14, 25.41], [5.23, 9.62, 25.46], [7.32, 12.99, 26.2], [5.23, 2.43, 26.25], [5.17, 5.64, 27.47], [7.23, 9.06, 28.48], [5.25, 11.6, 28.32], [7.27, 3.17, 28.52], [5.18, 1.68, 29.09], [7.11, 6.39, 29.94], [5.19, 9.06, 30.03], [7.35, 11.93, 31.19], [7.48, 1.96, 31.23], [5.13, 4.27, 31.56], [5.16, 9.89, 46.22], [5.16, 6.48, 46.52], [5.16, 3.88, 46.13], [6.55, 11.15, 45.73], [6.56, 8.52, 45.92], [6.56, 5.18, 46.25], [5.16, 2.11, 45.18], [6.56, 0.71, 45.27], [5.16, 7.45, 44.84], [5.16, 12.33, 44.75], [6.56, 3.15, 44.24], [5.16, 5.51, 44.26], [5.16, 9.73, 44.14], [6.55, 7.59, 43.4], [6.56, 11.89, 43.34], [5.16, 1.14, 43.29], [6.56, 5.26, 42.92], [6.56, 9.88, 42.72], [5.16, 3.78, 42.3], [6.55, 2.28, 42.27], [5.16, 12.29, 41.8], [5.16, 8.85, 41.7], [5.16, 6.21, 41.56], [6.56, 0.54, 41.14], [6.56, 10.93, 41.02], [6.56, 7.49, 40.92], [5.16, 4.46, 40.43], [6.56, 2.97, 40.38], [5.16, 9.91, 39.96], [5.16, 1.51, 39.88], [6.56, 5.57, 39.47], [5.16, 7.91, 39.38], [5.16, 12.17, 39.34], [6.56, 10.01, 38.53], [6.56, 1.25, 38.49], [5.16, 3.6, 38.4], [6.56, 7.65, 37.98], [6.56, 12.28, 37.91], [5.16, 6.19, 37.48], [6.56, 4.71, 37.43], [5.16, 1.64, 36.95], [5.16, 11.28, 36.83], [5.16, 8.62, 36.71], [6.56, 2.96, 36.37], [6.58, 0.28, 36.22], [6.55, 9.92, 36.13], [5.16, 6.88, 35.56], [6.55, 5.39, 35.5], [5.16, 12.3, 35.02], [5.16, 3.87, 35.1], [6.53, 7.99, 34.59], [5.16, 10.27, 34.52], [5.16, 1.54, 34.7], [6.57, 12.66, 33.65], [6.48, 3.51, 33.75], [5.16, 6.07, 33.44], [6.55, 9.68, 33.33], [6.49, 1.55, 33.38], [5.16, 8.51, 32.46], [6.6, 7.13, 32.69], [7.95, 9.89, 46.22], [7.95, 6.48, 46.52], [7.95, 3.88, 46.13], [0.98, 11.15, 45.73], [0.98, 8.52, 45.92], [0.98, 5.18, 46.25], [7.95, 2.11, 45.18], [0.98, 0.71, 45.27], [7.95, 7.45, 44.84], [7.95, 12.33, 44.75], [0.98, 3.15, 44.24], [7.95, 5.51, 44.26], [7.95, 9.73, 44.14], [0.98, 7.59, 43.4], [0.98, 11.89, 43.34], [7.95, 1.14, 43.29], [0.98, 5.26, 42.92], [0.98, 9.88, 42.72], [7.95, 3.78, 42.3], [0.98, 2.28, 42.27], [7.95, 12.29, 41.8], [7.95, 8.85, 41.7], [7.95, 6.21, 41.56], [0.98, 0.54, 41.14], [0.98, 10.93, 41.02], [0.98, 7.49, 40.92], [7.95, 4.46, 40.43], [0.98, 2.97, 40.38], [7.95, 9.91, 39.96], [7.95, 1.51, 39.88], [0.98, 5.57, 39.47], [7.95, 7.91, 39.38], [7.95, 12.17, 39.34], [0.98, 10.01, 38.53], [0.98, 1.25, 38.49], [7.95, 3.6, 38.4], [0.98, 7.65, 37.98], [0.98, 12.28, 37.91], [7.95, 6.19, 37.47], [0.98, 4.7, 37.43], [7.96, 1.65, 36.93], [7.96, 11.28, 36.83], [7.93, 8.62, 36.73], [0.98, 2.96, 36.35], [0.97, 0.29, 36.19], [0.98, 9.92, 36.15], [7.94, 6.88, 35.56], [0.98, 5.38, 35.53], [7.96, 12.3, 35.0], [7.94, 3.91, 34.96], [0.99, 8.09, 34.68], [7.92, 10.27, 34.56], [7.99, 1.6, 34.57], [0.97, 12.63, 33.59], [0.98, 3.5, 33.71], [7.97, 6.03, 33.51], [0.97, 9.8, 33.38], [0.98, 1.54, 33.17], [8.0, 8.56, 32.54], [0.98, 7.23, 32.94], [2.37, 9.89, 46.22], [2.38, 6.48, 46.52], [2.38, 3.88, 46.13], [3.76, 11.15, 45.73], [3.77, 8.52, 45.92], [3.77, 5.18, 46.25], [2.37, 2.11, 45.18], [3.77, 0.71, 45.27], [2.37, 7.45, 44.84], [2.37, 12.33, 44.75], [3.77, 3.15, 44.24], [2.37, 5.51, 44.26], [2.37, 9.73, 44.14], [3.76, 7.59, 43.4], [3.77, 11.89, 43.34], [2.37, 1.14, 43.29], [3.77, 5.26, 42.92], [3.77, 9.88, 42.72], [2.37, 3.78, 42.3], [3.77, 2.28, 42.27], [2.37, 12.29, 41.8], [2.38, 8.85, 41.7], [2.37, 6.21, 41.56], [3.77, 0.54, 41.14], [3.77, 10.93, 41.02], [3.77, 7.49, 40.92], [2.37, 4.46, 40.43], [3.77, 2.97, 40.38], [2.37, 9.91, 39.96], [2.37, 1.51, 39.88], [3.77, 5.57, 39.47], [2.37, 7.91, 39.38], [2.37, 12.17, 39.34], [3.77, 10.01, 38.53], [3.77, 1.25, 38.49], [2.37, 3.6, 38.4], [3.77, 7.65, 37.98], [3.77, 12.28, 37.91], [2.37, 6.19, 37.47], [3.77, 4.71, 37.43], [2.36, 1.65, 36.93], [2.37, 11.28, 36.83], [2.39, 8.62, 36.74], [3.76, 2.96, 36.38], [3.74, 0.28, 36.22], [3.77, 9.92, 36.13], [2.38, 6.88, 35.57], [3.77, 5.39, 35.51], [2.36, 12.31, 35.0], [2.38, 3.9, 34.97], [3.77, 8.0, 34.58], [2.4, 10.28, 34.56], [2.33, 1.59, 34.58], [3.75, 12.65, 33.66], [3.83, 3.5, 33.75], [2.36, 6.04, 33.5], [3.78, 9.71, 33.33], [3.83, 1.54, 33.39], [2.33, 8.59, 32.57], [3.72, 7.15, 32.67]], "relaxed_positions_A": [[3.12, 1.3, 7.24], [1.03, 3.66, 7.77], [1.06, 6.74, 8.48], [3.13, 10.32, 9.3], [1.04, 12.83, 9.34], [3.12, 4.44, 9.87], [1.04, 2.94, 10.55], [3.14, 7.63, 10.78], [1.04, 10.19, 10.83], [3.14, 0.51, 11.71], [3.14, 3.69, 12.84], [1.05, 6.17, 12.9], [3.14, 9.54, 13.63], [1.05, 12.01, 13.69], [1.05, 2.14, 14.79], [3.14, 5.56, 15.61], [1.05, 8.07, 15.65], [3.14, 12.71, 16.1], [1.05, 11.23, 16.72], [3.14, 2.85, 17.17], [1.05, 5.35, 17.21], [3.14, 8.78, 18.02], [3.14, 11.93, 19.12], [1.05, 1.38, 19.18], [3.14, 4.75, 19.92], [1.05, 7.22, 19.97], [1.05, 10.38, 21.08], [3.14, 0.77, 21.89], [1.05, 3.28, 21.93], [3.14, 7.92, 22.38], [1.05, 6.44, 23.0], [3.14, 11.09, 23.45], [1.05, 0.56, 23.49], [3.14, 3.99, 24.3], [3.14, 7.14, 25.41], [1.05, 9.62, 25.46], [3.14, 12.99, 26.2], [1.05, 2.43, 26.25], [1.0, 5.65, 27.52], [3.38, 9.2, 28.4], [1.09, 11.42, 28.48], [3.14, 3.15, 28.52], [0.99, 1.58, 28.98], [3.1, 6.61, 29.91], [0.7, 8.51, 30.43], [2.86, 11.78, 31.38], [2.83, 1.89, 31.3], [1.01, 4.74, 31.48], [7.31, 1.3, 7.24], [5.21, 3.66, 7.77], [5.24, 6.74, 8.48], [7.31, 10.32, 9.3], [5.22, 12.83, 9.34], [7.3, 4.44, 9.87], [5.22, 2.94, 10.55], [7.33, 7.63, 10.78], [5.22, 10.19, 10.83], [7.32, 0.51, 11.71], [7.32, 3.69, 12.84], [5.23, 6.17, 12.9], [7.32, 9.54, 13.63], [5.23, 12.01, 13.69], [5.23, 2.14, 14.79], [7.32, 5.56, 15.61], [5.23, 8.07, 15.65], [7.32, 12.71, 16.1], [5.23, 11.23, 16.72], [7.32, 2.85, 17.17], [5.23, 5.35, 17.21], [7.32, 8.78, 18.02], [7.32, 11.93, 19.12], [5.23, 1.38, 19.18], [7.32, 4.75, 19.92], [5.23, 7.22, 19.97], [5.23, 10.38, 21.08], [7.32, 0.77, 21.89], [5.23, 3.28, 21.93], [7.32, 7.92, 22.38], [5.23, 6.44, 23.0], [7.32, 11.09, 23.45], [5.23, 0.56, 23.49], [7.32, 3.99, 24.3], [7.32, 7.14, 25.41], [5.23, 9.62, 25.46], [7.32, 12.99, 26.2], [5.23, 2.43, 26.25], [5.16, 5.61, 27.48], [7.3, 9.06, 28.56], [5.26, 11.59, 28.27], [7.27, 3.15, 28.52], [5.17, 1.62, 29.1], [7.09, 6.36, 29.98], [5.2, 9.1, 30.08], [7.41, 11.87, 31.34], [7.49, 1.95, 31.31], [5.11, 4.24, 31.58], [5.14, 9.9, 46.25], [5.15, 6.48, 46.55], [5.15, 3.88, 46.16], [6.53, 11.16, 45.76], [6.54, 8.53, 45.96], [6.54, 5.18, 46.28], [5.14, 2.11, 45.21], [6.54, 0.72, 45.3], [5.14, 7.45, 44.87], [5.14, 12.33, 44.79], [6.54, 3.16, 44.27], [5.14, 5.51, 44.29], [5.14, 9.73, 44.17], [6.53, 7.59, 43.43], [6.54, 11.89, 43.37], [5.14, 1.14, 43.32], [6.54, 5.27, 42.95], [6.54, 9.89, 42.75], [5.14, 3.79, 42.33], [6.54, 2.28, 42.3], [5.14, 12.29, 41.83], [5.15, 8.85, 41.73], [5.14, 6.22, 41.6], [6.54, 0.54, 41.17], [6.54, 10.93, 41.05], [6.54, 7.49, 40.95], [5.14, 4.47, 40.46], [6.54, 2.98, 40.41], [5.14, 9.91, 40.0], [5.14, 1.52, 39.91], [6.54, 5.57, 39.5], [5.14, 7.92, 39.41], [5.14, 12.18, 39.38], [6.54, 10.01, 38.56], [6.54, 1.25, 38.52], [5.14, 3.6, 38.43], [6.54, 7.65, 38.02], [6.54, 12.29, 37.94], [5.14, 6.19, 37.51], [6.54, 4.72, 37.47], [5.14, 1.67, 36.99], [5.14, 11.28, 36.86], [5.14, 8.61, 36.74], [6.55, 2.97, 36.43], [6.57, 0.29, 36.25], [6.53, 9.93, 36.19], [5.14, 6.86, 35.58], [6.54, 5.38, 35.53], [5.15, 12.33, 35.09], [5.14, 3.83, 35.13], [6.53, 7.93, 34.64], [5.14, 10.26, 34.55], [5.15, 1.59, 34.75], [6.52, 12.67, 33.73], [6.46, 3.56, 33.79], [5.14, 6.07, 33.47], [6.52, 9.68, 33.39], [6.49, 1.55, 33.44], [5.14, 8.54, 32.5], [6.57, 7.14, 32.7], [7.93, 9.9, 46.25], [7.93, 6.48, 46.55], [7.93, 3.88, 46.16], [0.96, 11.16, 45.76], [0.96, 8.53, 45.96], [0.96, 5.18, 46.28], [7.93, 2.11, 45.21], [0.96, 0.72, 45.3], [7.93, 7.45, 44.87], [7.93, 12.33, 44.79], [0.96, 3.16, 44.27], [7.93, 5.51, 44.29], [7.93, 9.73, 44.17], [0.96, 7.59, 43.43], [0.96, 11.89, 43.37], [7.93, 1.14, 43.32], [0.96, 5.27, 42.95], [0.96, 9.89, 42.75], [7.93, 3.79, 42.33], [0.96, 2.28, 42.3], [7.93, 12.29, 41.83], [7.93, 8.85, 41.73], [7.93, 6.22, 41.6], [0.96, 0.54, 41.17], [0.96, 10.93, 41.05], [0.96, 7.49, 40.95], [7.93, 4.47, 40.46], [0.96, 2.98, 40.41], [7.93, 9.91, 40.0], [7.93, 1.52, 39.91], [0.96, 5.57, 39.5], [7.93, 7.92, 39.41], [7.93, 12.18, 39.38], [0.96, 10.01, 38.56], [0.96, 1.25, 38.52], [7.93, 3.6, 38.43], [0.96, 7.65, 38.02], [0.96, 12.29, 37.94], [7.93, 6.19, 37.51], [0.96, 4.72, 37.47], [7.94, 1.66, 36.98], [7.93, 11.29, 36.86], [7.92, 8.61, 36.75], [0.96, 2.96, 36.41], [0.96, 0.29, 36.21], [0.96, 9.92, 36.19], [7.93, 6.86, 35.61], [0.96, 5.37, 35.54], [7.93, 12.33, 35.05], [7.93, 3.88, 35.01], [0.97, 8.0, 34.71], [7.91, 10.25, 34.6], [7.99, 1.62, 34.6], [0.96, 12.64, 33.63], [0.96, 3.54, 33.74], [7.96, 6.03, 33.52], [0.95, 9.78, 33.43], [0.96, 1.56, 33.2], [7.95, 8.57, 32.57], [0.96, 7.24, 32.95], [2.35, 9.9, 46.25], [2.36, 6.48, 46.55], [2.36, 3.88, 46.16], [3.75, 11.16, 45.76], [3.75, 8.53, 45.96], [3.75, 5.18, 46.28], [2.35, 2.11, 45.21], [3.75, 0.72, 45.3], [2.35, 7.45, 44.87], [2.35, 12.33, 44.79], [3.75, 3.16, 44.27], [2.35, 5.51, 44.29], [2.35, 9.73, 44.17], [3.75, 7.59, 43.43], [3.75, 11.89, 43.37], [2.36, 1.14, 43.32], [3.75, 5.27, 42.95], [3.75, 9.89, 42.75], [2.35, 3.79, 42.33], [3.75, 2.28, 42.3], [2.35, 12.29, 41.83], [2.36, 8.85, 41.73], [2.36, 6.22, 41.6], [3.75, 0.54, 41.17], [3.75, 10.93, 41.05], [3.75, 7.49, 40.95], [2.35, 4.47, 40.46], [3.75, 2.98, 40.41], [2.35, 9.91, 40.0], [2.35, 1.52, 39.91], [3.75, 5.57, 39.5], [2.35, 7.92, 39.41], [2.36, 12.18, 39.38], [3.75, 10.01, 38.56], [3.75, 1.25, 38.52], [2.35, 3.6, 38.43], [3.75, 7.65, 38.02], [3.75, 12.29, 37.94], [2.35, 6.19, 37.51], [3.75, 4.72, 37.47], [2.34, 1.66, 36.98], [2.35, 11.29, 36.86], [2.36, 8.61, 36.75], [3.74, 2.97, 36.43], [3.72, 0.29, 36.25], [3.75, 9.93, 36.2], [2.36, 6.87, 35.61], [3.75, 5.37, 35.53], [2.35, 12.32, 35.05], [2.36, 3.87, 35.02], [3.74, 7.93, 34.63], [2.37, 10.25, 34.61], [2.3, 1.62, 34.61], [3.76, 12.66, 33.73], [3.82, 3.55, 33.79], [2.34, 6.06, 33.49], [3.76, 9.69, 33.4], [3.8, 1.54, 33.45], [2.31, 8.63, 32.57], [3.71, 7.16, 32.68]], "largest_force_eV_per_A": 0.056}, "notes_on_the_results": {"warnings": ["The Fermi level has reached r²SCAN's own conduction band, whose carriers hold it back, so the barriers are less sure. The edges are read just behind the relaxed atoms.", "The crystals have begun to react or mix, and the values include that. These atoms have lost at least half of their shortest bonds to their own crystal, and are bonded to the other: 1 As of LaAsTe (from As to Cr)."]}, "run_times": ["structure search with the learned potential PET-MAD and D3 (276 atoms): 640 s on 16 vCPUs (Intel Xeon).", "r²SCAN+rVV10 potentials and edges of a bulk crystal in our DFT code (12 atoms): 10 s on 16 vCPUs (Intel Xeon).", "HSE06 band edges of a bulk crystal in our DFT code (12 atoms): 24 s on 16 vCPUs (AMD EPYC).", "r²SCAN+rVV10 relaxation of a slab in our DFT code, 9 runs (96 to 276 atoms): 128 to 4,257 s each on 16 vCPUs (AMD EPYC, Intel Xeon).", "r²SCAN+rVV10 single point of a slab in our DFT code, 3 runs (276 atoms): 663 to 954 s each on 60 vCPUs (AMD EPYC, Intel Xeon).", "r²SCAN+rVV10 single point of a slab in our DFT code, 4 runs (96 to 180 atoms): 165 to 553 s each on 16 vCPUs (AMD EPYC, Intel Xeon)."]}